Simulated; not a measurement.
{"material": "amorphous Si₉₃La₇ oxynitride with 15% N", "family": "silicate, aluminate and oxynitride glasses", "design": {"Al": 0, "Mg": 0, "Sr": 0, "La": 7, "Y": 0, "Sc": 0, "Ta": 0, "Ti": 0, "nitrogen": 15}, "nominal_atomic_percent": {"Si": 32.89, "La": 2.48, "O": 54.94, "N": 9.7}, "method": "One small cell of this glass, which a learned potential quenched from the melt. r²SCAN in the DFT code relaxed the atoms without spin, in a cell whose volume the potential had set, and HSE06 was run on the result. A gap lies between a cell's highest filled and lowest empty levels at Γ, so tail and defect states count. The formation energy is from the elements' crystals and O₂ and N₂ molecules, with no correction. The quench is many orders of magnitude faster than any real melt's, and the glass has no hydrogen or pores, so a deposited film may be denser or lighter. This composition may crystallise, unmix or lose nitrogen when it is really melted.", "check_against_measurements": "None of these values has been checked against measurements.", "atoms_in_the_cell": {"La": 2, "N": 8, "O": 45, "Si": 27}, "shows_crystalline_order": false, "formation_energy_ev_per_atom": -2.653, "r2scan_gap_ev": 3.88, "hse06_gap_ev": 5.502, "relaxation": {"converged": true, "steps": 7, "energy_change_ev": -0.099, "largest_force_left_ev_per_angstrom": 0.046}, "structure_from_the_learned_potential": {"cubic_cell_side_angstrom": 10.517, "positions_angstrom": {"La": [[10.506, 3.84, 5.395], [9.617, 7.131, 7.128]], "N": [[1.111, 4.168, 0.555], [6.156, 5.751, 5.213], [5.415, 8.821, 5.772], [9.561, 1.706, 9.85], [4.65, 0.431, 10.313], [3.404, 2.304, 0.894], [8.569, 1.347, 2.049], [1.79, 8.246, 3.695]], "O": [[3.916, 9.805, 3.759], [7.285, 0.37, 5.911], [0.37, 2.686, 2.721], [3.737, 7.685, 1.971], [1.135, 7.982, 10.425], [9.564, 7.25, 1.29], [1.723, 0.785, 9.938], [9.081, 3.851, 1.062], [5.7, 8.372, 9.885], [9.354, 7.85, 9.212], [1.522, 8.358, 7.853], [7.51, 3.663, 9.641], [9.872, 4.436, 9.113], [2.798, 10.014, 6.219], [1.003, 6.072, 5.389], [10.275, 5.266, 2.902], [3.648, 5.039, 1.072], [9.735, 9.779, 0.551], [9.715, 7.868, 3.841], [7.89, 8.429, 6.755], [3.577, 6.959, 5.465], [5.233, 6.955, 7.564], [6.215, 2.379, 1.207], [7.291, 0.043, 10.458], [5.696, 5.738, 9.817], [6.625, 2.99, 5.734], [3.425, 7.215, 9.407], [4.805, 0.966, 5.605], [7.869, 6.319, 3.097], [1.167, 5.961, 8.605], [0.311, 9.175, 5.769], [5.388, 5.832, 2.658], [6.179, 10.13, 8.093], [0.91, 2.863, 8.257], [6.272, 4.58, 7.62], [5.127, 3.096, 9.493], [0.604, 0.352, 7.706], [6.42, 1.436, 3.644], [2.726, 4.122, 9.326], [7.163, 3.867, 3.167], [0.095, 10.477, 3.43], [9.437, 2.059, 4.632], [8.573, 4.826, 6.15], [2.631, 10.068, 1.55], [2.756, 5.701, 3.392]], "Si": [[10.026, 8.236, 0.082], [10.516, 4.019, 1.799], [6.132, 4.305, 9.173], [8.76, 0.569, 0.457], [1.863, 7.357, 9.12], [2.787, 3.841, 0.424], [6.747, 9.534, 6.669], [9.024, 3.384, 10.003], [9.378, 6.683, 2.762], [6.635, 5.397, 3.543], [1.378, 9.686, 6.914], [5.952, 9.979, 9.691], [0.562, 1.415, 8.968], [5.146, 7.092, 5.945], [3.004, 0.665, 0.425], [6.319, 1.489, 5.255], [7.147, 2.329, 2.515], [9.858, 1.42, 3.213], [2.229, 6.736, 4.554], [4.988, 2.083, 0.227], [4.209, 9.985, 5.346], [0.325, 9.015, 4.121], [5.023, 7.075, 9.161], [3.867, 6.08, 2.253], [3.017, 8.967, 2.692], [6.947, 4.525, 6.184], [1.056, 4.352, 9.223]]}}, "structure_relaxed_by_dft": {"cubic_cell_side_angstrom": 10.517, "positions_angstrom": {"La": [[10.441, 3.871, 5.277], [9.575, 7.076, 7.173]], "N": [[1.116, 4.133, 0.547], [6.154, 5.732, 5.217], [5.42, 8.812, 5.774], [9.582, 1.716, 9.848], [4.669, 0.43, 10.323], [3.412, 2.313, 0.889], [8.572, 1.358, 2.04], [1.794, 8.257, 3.693]], "O": [[3.937, 9.791, 3.747], [7.299, 0.33, 5.911], [0.327, 2.726, 2.775], [3.744, 7.687, 1.986], [1.128, 7.98, 10.412], [9.554, 7.256, 1.267], [1.73, 0.788, 9.949], [9.088, 3.864, 1.039], [5.711, 8.364, 9.887], [9.321, 7.897, 9.212], [1.516, 8.349, 7.842], [7.52, 3.671, 9.629], [9.881, 4.462, 9.101], [2.795, 9.983, 6.194], [1.008, 6.096, 5.402], [10.258, 5.278, 2.885], [3.632, 5.056, 1.078], [9.757, 9.796, 0.561], [9.709, 7.889, 3.822], [7.863, 8.367, 6.763], [3.584, 6.968, 5.447], [5.225, 6.954, 7.562], [6.216, 2.385, 1.232], [7.319, 0.036, 10.428], [5.687, 5.737, 9.816], [6.632, 2.956, 5.767], [3.427, 7.228, 9.407], [4.811, 0.945, 5.6], [7.858, 6.343, 3.108], [1.165, 5.96, 8.615], [0.291, 9.186, 5.768], [5.375, 5.826, 2.68], [6.19, 10.115, 8.094], [0.954, 2.874, 8.292], [6.266, 4.594, 7.623], [5.128, 3.096, 9.507], [0.645, 0.361, 7.701], [6.444, 1.427, 3.662], [2.745, 4.169, 9.328], [7.174, 3.867, 3.196], [0.093, 10.483, 3.421], [9.39, 2.011, 4.649], [8.55, 4.811, 6.155], [2.632, 10.066, 1.545], [2.736, 5.706, 3.397]], "Si": [[10.027, 8.252, 0.07], [10.51, 4.025, 1.784], [6.131, 4.309, 9.176], [8.771, 0.573, 0.444], [1.864, 7.353, 9.109], [2.799, 3.853, 0.407], [6.754, 9.504, 6.675], [9.037, 3.4, 9.982], [9.366, 6.705, 2.749], [6.631, 5.4, 3.549], [1.381, 9.675, 6.903], [5.966, 9.967, 9.689], [0.589, 1.428, 8.962], [5.143, 7.089, 5.943], [3.015, 0.671, 0.424], [6.33, 1.456, 5.268], [7.15, 2.327, 2.536], [9.834, 1.413, 3.225], [2.223, 6.746, 4.557], [4.994, 2.08, 0.239], [4.213, 9.968, 5.336], [0.328, 9.02, 4.123], [5.026, 7.078, 9.16], [3.855, 6.083, 2.27], [3.024, 8.972, 2.69], [6.926, 4.5, 6.185], [1.066, 4.362, 9.242]]}}, "run_times": ["a learned potential's quench at 7 K/ps in LAMMPS, 4 melts to a run, 4 runs (399 to 401 atoms): 4,479 to 5,190 s each on 4 vCPUs (AMD EPYC).", "a learned potential's quench of 6 small cells in LAMMPS (82 atoms): 293 s on 4 vCPUs (AMD EPYC).", "r²SCAN relaxation, 6 runs (82 atoms): 22 to 49 s each on 16 vCPUs (AMD EPYC, Intel Xeon).", "r²SCAN single point, 6 runs (82 atoms): 5 to 18 s each on 16 vCPUs (AMD EPYC, Intel Xeon).", "HSE06 single point, 6 runs (82 atoms): 12 to 20 s each on 16 vCPUs (AMD EPYC, Intel Xeon)."]}